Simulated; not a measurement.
{"subject": "Diffusion of As in place of Si, with one Si vacancy, at charge 0, along the Σ5 (210)[001] symmetric tilt boundary of Si (diamond)", "series": ["Vacancies, alone or with a guest, diffusing along the Σ5 (210)[001] symmetric tilt boundary of Si (diamond), in which the moving element or its charge changes", "Diffusion of As in place of Si, with one Si vacancy, at charge 0, along grain boundaries of Si (diamond), in which the boundary changes"], "method": "Plane-wave PAW r²SCAN, at a cutoff of 390 eV, with no spin–orbit coupling, zero-point energy, tunnelling or entropy. The periodic cell has 144 sites and one defect, 10.2 Å from its images. Its size is fixed, as are the atoms at its second boundary, 14.6 Å away. The perfect crystal's cell has 216 sites, and meshes that are about as dense. A learned potential proposed the defect's forms and the hops between them, some of several atoms at once, within about 4.5 Å of the boundary. An optimiser of ours then relaxed on r²SCAN's forces the forms that might be lowest, and the forms and saddles of the lowest routes, aiming at 0.03 eV/Å, on 5 k-points and with a Gaussian smearing of 0.01 eV. It passed by those of the host's hops that the potential, corrected by the case's DFT results, put about 0.3 eV or more under their route's top. For some lesser hop it found only a path that stays under the route's top, and no saddle. Hops in which atoms pass from site to site in a ring round the cell were left out. Each relaxed hop was traced from end to end, in steps that move no atom by more than about 0.7 Å, so a short one may have no points but its ends and its top. No frequencies were calculated. Each energy is a single point on 5 k-points, with a search for lower electronic states, extrapolated from a smearing of 0.01 eV. In the hybrids that search is the program's lighter one. The other methods are such single points on r²SCAN's deciding structures, on 5 k-points, scaled to their own volume of Si: HSE06 (300 eV, lengths × 0.999), DD-PBE0 (300 eV, lengths × 1.0024) and PBEsol (300 eV, lengths × 0.9978). Lengths, charges and moments are r²SCAN's. DD-PBE0 is a dielectric-dependent hybrid, whose share of exact exchange, 0.085, is one over r²SCAN's electronic permittivity of the host. Levels are means over the k-points, counted from the perfect crystal's valence edge. One with little share near the defect is the host's. A route is a chain of hops that carries As on without end, at least partly along the named direction, and its migration barrier is its highest point over that defect's lowest form. A guest and its vacancy or extra atom travel together, within about half the cell's width, so routes on which they part are left out. Each migration barrier counts from the lowest state in its own cell, so where the boundary binds the mover it can have a higher one than the crystal and still carry more.", "known_errors": "In random cases with a gap, a second search, twice as hard and on another potential, changed the easiest direction's value by 0.14 eV on average (10% of the mean value), and by over 0.1 eV in 2 of 12, and the other direction's by 0.05 eV on average (3% of the mean value), and by over 0.1 eV in 1 of 10. In tests, mostly of metals' grain boundaries, a new search in a cell of about twice the area changed the easiest direction's value by 0.15 eV on average (8% of the mean value), and by over 0.1 eV in 7 of 12, and the other direction's by 0.13 eV on average (6% of the mean value), and by over 0.1 eV in 3 of 11. One ordered boundary or interface at 0 K isn't a real one, which is more disordered and has many routes.", "lab_check": "Too few measurements could be compared to pass or fail our migration barriers in semiconductors. The mean error of r²SCAN was 1.39 eV for 5 activation energies of guests in polycrystalline Si, two of them of one guest (51% of their size, with 4 of ours too low). A dopant's measured one includes the cost of forming the defect that carries it, which a migration barrier doesn't. Counted instead from the dopant on its site, as we did only afterwards, As's two values are 30 and 33% too low.", "clean_boundary": {"method": "r²SCAN", "crystal": "diamond", "sigma": 5, "disorientation_deg": 36.87, "energy_J_m2": 0.424, "excess_volume_A": 0.03, "work_of_separation_J_m2": 2.96, "roomiest_hole_radius_A": 2.53, "roomiest_hole_radius_in_the_bulk_A": 2.36, "repeat_in_coincidence_cells": 1, "found_by": "A search of 1,396 trials on interatomic potentials, ranked by the learned PET-MAD, varied the grains' slide, the boundary's number of atoms and its repeat, at the crystal's composition. r²SCAN relaxed the lowest candidates, and this is the lowest of those that ended soundly, or the simplest that ties with it."}, "gap_of_the_perfect_crystal_eV": {"r²SCAN": 0.77, "HSE06": 1.13, "DD-PBE0": 0.99, "PBEsol": 0.47}, "in_the_perfect_crystal": [{"defect": "As in place of Si, with one Si vacancy", "searched": {"PET-MAD": {"starts": 13, "forms": 4, "paths": 10}, "r²SCAN": {"forms": 3, "paths": 3, "further_tops_looked_at": 8}}, "forms": [{"form": "A", "As": {"neighbours_A": {"Si": [2.4, 2.4, 2.41]}, "next_atom_beyond_those_A": 3.55, "Voronoi_volume_A3": 24.2, "from_the_nearest_Si_site_A": 0.16, "Bader_charge_e": -0.92, "moment_muB": 0.02}, "emptiest_Si_site_before_it_was_emptied": {"neighbours_A": {"Si": [2.36, 2.36, 2.36, 2.36]}, "next_atom_beyond_those_A": 3.85, "Voronoi_volume_A3": 20.2}, "nearest_atom_to_that_site_now_A": 2.03, "As_to_that_A": 2.2, "levels": {"r²SCAN": {"highest_filled": {"eV": 0.03, "share_near_the_defect": 0.31}, "lowest_empty": {"eV": 0.67, "share_near_the_defect": 0.38}, "cell_moment_muB": 1.0}, "HSE06": {"highest_filled": {"eV": 0.08, "share_near_the_defect": 0.34}, "lowest_empty": {"eV": 1.01, "share_near_the_defect": 0.39}, "cell_moment_muB": 1.0}}, "over_the_lowest_form_eV": {"r²SCAN": 0.0}}, {"form": "B", "As": {"neighbours_A": {"Si": [2.4, 2.41, 2.42, 2.42]}, "next_atom_beyond_those_A": 3.72, "Voronoi_volume_A3": 21.1, "from_the_nearest_Si_site_A": 0.06, "Bader_charge_e": -1.19, "moment_muB": 0.0}, "emptiest_Si_site_before_it_was_emptied": {"neighbours_A": {"Si": [2.36, 2.36, 2.36, 2.36]}, "next_atom_beyond_those_A": 3.85, "Voronoi_volume_A3": 20.2}, "nearest_atom_to_that_site_now_A": 1.93, "As_to_that_A": 3.87, "levels": {"r²SCAN": {"highest_filled": {"eV": 0.18, "share_near_the_defect": 0.41}, "lowest_empty": {"eV": 0.69, "share_near_the_defect": 0.36}, "cell_moment_muB": 1.0}}, "over_the_lowest_form_eV": {"r²SCAN": 1.01}}, {"form": "C", "As": {"neighbours_A": {"Si": [2.42, 2.42, 2.43, 2.43]}, "next_atom_beyond_those_A": 3.84, "Voronoi_volume_A3": 21.4, "from_the_nearest_Si_site_A": 0.02, "Bader_charge_e": -1.21, "moment_muB": 0.0}, "emptiest_Si_site_before_it_was_emptied": {"neighbours_A": {"Si": [2.36, 2.36, 2.36, 2.36]}, "next_atom_beyond_those_A": 3.85, "Voronoi_volume_A3": 20.2}, "nearest_atom_to_that_site_now_A": 2.11, "As_to_that_A": 4.5, "levels": {"r²SCAN": {"highest_filled": {"eV": 0.19, "share_near_the_defect": 0.37}, "lowest_empty": {"eV": 0.77, "share_near_the_defect": 0.38}, "cell_moment_muB": 3.0}}, "over_the_lowest_form_eV": {"r²SCAN": 1.04}}], "main_hops": [{"hop": 1, "between_forms": ["A", "A"], "atoms_that_move_A": [["As", 2.04]], "As_at_the_top": {"neighbours_A": {"Si": [2.78, 2.79, 2.83, 2.83, 2.86, 2.86]}, "next_atom_beyond_those_A": 3.99, "Voronoi_volume_A3": 22.7, "Bader_charge_e": -0.28, "moment_muB": -0.02}, "levels": {"r²SCAN": {"highest_filled": {"eV": 0.05, "share_near_the_defect": 0.31}, "lowest_empty": {"eV": 0.41, "share_near_the_defect": 0.45}, "cell_moment_muB": -1.0}}, "top_over_its_two_ends_eV": {"r²SCAN": [1.08, 1.08]}, "top_over_the_lowest_form_eV": {"r²SCAN": 1.08}}, {"hop": 2, "between_forms": ["B", "A"], "atoms_that_move_A": [["Si", 1.73]], "Si_at_the_top": {"neighbours_A": {"Si": [2.42, 2.51], "As": [2.45]}, "next_atom_beyond_those_A": 2.98, "Voronoi_volume_A3": 22.0, "Bader_charge_e": 0.27, "moment_muB": -0.0}, "levels": {"r²SCAN": {"highest_filled": {"eV": 0.42, "share_near_the_defect": 0.45}, "lowest_empty": {"eV": 0.64, "share_near_the_defect": 0.46}}, "HSE06": {"highest_filled": {"eV": 0.36, "share_near_the_defect": 0.44}, "lowest_empty": {"eV": 0.83, "share_near_the_defect": 0.49}, "cell_moment_muB": 1.0}}, "top_over_its_two_ends_eV": {"r²SCAN": [0.12, 1.13]}, "top_over_the_lowest_form_eV": {"r²SCAN": 1.13}}, {"hop": 3, "between_forms": ["B", "C"], "atoms_that_move_A": [["Si", 1.69]], "Si_at_the_top": {"neighbours_A": {"Si": [2.4, 2.45, 2.46]}, "next_atom_beyond_those_A": 3.09, "Voronoi_volume_A3": 21.7, "Bader_charge_e": 0.15, "moment_muB": -0.09}, "levels": {"r²SCAN": {"highest_filled": {"eV": 0.22, "share_near_the_defect": 0.46}, "lowest_empty": {"eV": 0.71, "share_near_the_defect": 0.48}, "cell_moment_muB": -1.0}, "HSE06": {"highest_filled": {"eV": 0.31, "share_near_the_defect": 0.49}, "lowest_empty": {"eV": 1.03, "share_near_the_defect": 0.5}, "cell_moment_muB": 1.0}}, "top_over_its_two_ends_eV": {"r²SCAN": [0.13, 0.09]}, "top_over_the_lowest_form_eV": {"r²SCAN": 1.14}}], "lowest_route_in_any_direction": {"hops_in_a_repeat": 18, "repeat_A": 3.85, "highest_hop": 3, "migration_barrier_eV": {"r²SCAN": 1.14, "HSE06": 1.17, "DD-PBE0": 1.11, "PBEsol": 0.97}}}], "at_the_boundary": [{"defect": "As in place of Si, with one Si vacancy", "searched": {"PET-MAD": {"starts": 180, "forms": 121, "paths": 202}, "r²SCAN": {"forms": 44, "paths": 44, "further_tops_looked_at": 7}}, "forms": [{"form": "A", "As": {"height_A": 0.09, "neighbours_A": {"Si": [2.35, 2.38, 2.4]}, "next_atom_beyond_those_A": 3.21, "Voronoi_volume_A3": 23.3, "from_the_nearest_Si_site_A": 0.18, "moment_muB": 0.06}, "emptiest_Si_site_before_it_was_emptied": {"height_A": 0.76, "neighbours_A": {"Si": [2.32, 2.33, 2.37, 2.4]}, "next_atom_beyond_those_A": 3.44, "Voronoi_volume_A3": 20.2}, "nearest_atom_to_that_site_now_A": 2.03, "As_to_that_A": 2.28, "levels": {"r²SCAN": {"highest_filled": {"eV": 0.06, "share_near_the_defect": 0.5}, "lowest_empty": {"eV": 0.86, "share_near_the_defect": 0.42}, "cell_moment_muB": 1.0}, "HSE06": {"highest_filled": {"eV": 0.14, "share_near_the_defect": 0.51}, "lowest_empty": {"eV": 1.2, "share_near_the_defect": 0.44}, "cell_moment_muB": 1.0}}, "over_the_lowest_form_eV": {"r²SCAN": 0.0}}, {"form": "B", "As": {"height_A": 1.13, "neighbours_A": {"Si": [2.41, 2.43, 2.45]}, "next_atom_beyond_those_A": 3.36, "Voronoi_volume_A3": 24.8, "from_the_nearest_Si_site_A": 0.32, "moment_muB": 0.04}, "emptiest_Si_site_before_it_was_emptied": {"height_A": 0.76, "neighbours_A": {"Si": [2.32, 2.33, 2.37, 2.4]}, "next_atom_beyond_those_A": 3.44, "Voronoi_volume_A3": 20.2}, "nearest_atom_to_that_site_now_A": 2.03, "As_to_that_A": 2.03, "levels": {"r²SCAN": {"highest_filled": {"eV": 0.11, "share_near_the_defect": 0.5}, "lowest_empty": {"eV": 0.91, "share_near_the_defect": 0.4}, "cell_moment_muB": 1.0}, "HSE06": {"highest_filled": {"eV": 0.2, "share_near_the_defect": 0.52}, "lowest_empty": {"eV": 1.25, "share_near_the_defect": 0.42}, "cell_moment_muB": 1.0}}, "over_the_lowest_form_eV": {"r²SCAN": 0.05}}, {"form": "C", "As": {"height_A": 0.51, "neighbours_A": {"Si": [2.37, 2.39, 2.42]}, "next_atom_beyond_those_A": 3.05, "Voronoi_volume_A3": 23.6, "from_the_nearest_Si_site_A": 0.27, "moment_muB": 0.07}, "emptiest_Si_site_before_it_was_emptied": {"height_A": 0.76, "neighbours_A": {"Si": [2.32, 2.33, 2.37, 2.4]}, "next_atom_beyond_those_A": 3.44, "Voronoi_volume_A3": 20.2}, "nearest_atom_to_that_site_now_A": 2.04, "As_to_that_A": 2.22, "levels": {"r²SCAN": {"highest_filled": {"eV": 0.13, "share_near_the_defect": 0.48}, "lowest_empty": {"eV": 0.87, "share_near_the_defect": 0.38}, "cell_moment_muB": 1.0}}, "over_the_lowest_form_eV": {"r²SCAN": 0.11}}, {"form": "D", "As": {"height_A": 1.82, "neighbours_A": {"Si": [2.39, 2.4, 2.43, 2.78]}, "next_atom_beyond_those_A": 3.65, "Voronoi_volume_A3": 23.5, "from_the_nearest_Si_site_A": 0.24, "moment_muB": 0.08}, "emptiest_Si_site_before_it_was_emptied": {"height_A": 0.76, "neighbours_A": {"Si": [2.32, 2.33, 2.37, 2.4]}, "next_atom_beyond_those_A": 3.44, "Voronoi_volume_A3": 20.2}, "nearest_atom_to_that_site_now_A": 1.74, "As_to_that_A": 3.63, "host_atoms_well_off_their_sites": 1, "levels": {"r²SCAN": {"highest_filled": {"eV": 0.26, "share_near_the_defect": 0.52}, "lowest_empty": {"eV": 0.82, "share_near_the_defect": 0.45}, "cell_moment_muB": 1.0}}, "over_the_lowest_form_eV": {"r²SCAN": 0.41}}, {"form": "E", "As": {"height_A": 1.11, "neighbours_A": {"Si": [2.36, 2.4, 2.44]}, "next_atom_beyond_those_A": 3.35, "Voronoi_volume_A3": 25.4, "from_the_nearest_Si_site_A": 0.19, "Bader_charge_e": -0.91, "moment_muB": 0.01}, "emptiest_Si_site_before_it_was_emptied": {"height_A": 1.11, "neighbours_A": {"Si": [2.33, 2.33, 2.41, 2.42]}, "next_atom_beyond_those_A": 3.48, "Voronoi_volume_A3": 21.0}, "nearest_atom_to_that_site_now_A": 1.88, "As_to_that_A": 2.4, "levels": {"r²SCAN": {"highest_filled": {"eV": -0.17, "share_near_the_defect": 0.33}, "lowest_empty": {"eV": 0.66, "share_near_the_defect": 0.43}, "cell_moment_muB": 1.0}}, "over_the_lowest_form_eV": {"r²SCAN": 0.43}}, {"form": "F", "As": {"height_A": 0.78, "neighbours_A": {"Si": [2.33, 2.4, 2.41]}, "next_atom_beyond_those_A": 3.42, "Voronoi_volume_A3": 23.4, "from_the_nearest_Si_site_A": 0.27, "moment_muB": 0.02}, "emptiest_Si_site_before_it_was_emptied": {"height_A": 0.0, "neighbours_A": {"Si": [2.34, 2.34, 2.4, 2.4]}, "next_atom_beyond_those_A": 3.48, "Voronoi_volume_A3": 20.4}, "nearest_atom_to_that_site_now_A": 2.01, "As_to_that_A": 2.27, "levels": {"r²SCAN": {"highest_filled": {"eV": -0.17, "share_near_the_defect": 0.36}, "lowest_empty": {"eV": 0.66, "share_near_the_defect": 0.44}, "cell_moment_muB": 1.0}}, "over_the_lowest_form_eV": {"r²SCAN": 0.63}}, {"form": "G", "As": {"height_A": 1.06, "neighbours_A": {"Si": [2.4, 2.46, 2.53]}, "next_atom_beyond_those_A": 3.46, "Voronoi_volume_A3": 25.3, "from_the_nearest_Si_site_A": 0.25, "Bader_charge_e": -0.67, "moment_muB": 0.03}, "emptiest_Si_site_before_it_was_emptied": {"height_A": 1.86, "neighbours_A": {"Si": [2.33, 2.34, 2.35, 2.36]}, "next_atom_beyond_those_A": 3.65, "Voronoi_volume_A3": 20.2}, "nearest_atom_to_that_site_now_A": 2.05, "As_to_that_A": 2.12, "levels": {"r²SCAN": {"highest_filled": {"eV": -0.13, "share_near_the_defect": 0.42}, "lowest_empty": {"eV": 0.61, "share_near_the_defect": 0.4}, "cell_moment_muB": 1.0}}, "over_the_lowest_form_eV": {"r²SCAN": 1.16}}, {"form": "H", "As": {"height_A": 1.11, "neighbours_A": {"Si": [2.38, 2.4, 2.48, 2.48]}, "next_atom_beyond_those_A": 3.5, "Voronoi_volume_A3": 21.8, "from_the_nearest_Si_site_A": 0.02, "moment_muB": 0.0}, "emptiest_Si_site_before_it_was_emptied": {"height_A": 0.0, "neighbours_A": {"Si": [2.34, 2.34, 2.4, 2.4]}, "next_atom_beyond_those_A": 3.48, "Voronoi_volume_A3": 20.4}, "nearest_atom_to_that_site_now_A": 2.0, "As_to_that_A": 4.39, "levels": {"r²SCAN": {"highest_filled": {"eV": 0.08, "share_near_the_defect": 0.45}, "lowest_empty": {"eV": 0.51, "share_near_the_defect": 0.46}, "cell_moment_muB": 1.0}}, "over_the_lowest_form_eV": {"r²SCAN": 1.59}}, {"form": "I", "As": {"height_A": 0.72, "neighbours_A": {"Si": [2.37, 2.41, 2.41, 2.49]}, "next_atom_beyond_those_A": 3.39, "Voronoi_volume_A3": 21.1, "from_the_nearest_Si_site_A": 0.16, "moment_muB": 0.03}, "emptiest_Si_site_before_it_was_emptied": {"height_A": 1.86, "neighbours_A": {"Si": [2.33, 2.34, 2.35, 2.36]}, "next_atom_beyond_those_A": 3.65, "Voronoi_volume_A3": 20.2}, "nearest_atom_to_that_site_now_A": 1.79, "As_to_that_A": 3.56, "levels": {"r²SCAN": {"highest_filled": {"eV": 0.1, "share_near_the_defect": 0.47}, "lowest_empty": {"eV": 0.56, "share_near_the_defect": 0.47}, "cell_moment_muB": 1.0}}, "over_the_lowest_form_eV": {"r²SCAN": 1.66}}], "main_hops": [{"hop": 1, "between_forms": ["A", "F"], "atoms_that_move_A": [["As", 2.16]], "As_at_the_top": {"height_A": 0.73, "neighbours_A": {"Si": [2.5, 2.55, 2.63, 2.7]}, "next_atom_beyond_those_A": 3.23, "Voronoi_volume_A3": 21.6, "moment_muB": 0.09}, "levels": {"r²SCAN": {"highest_filled": {"eV": 0.02, "share_near_the_defect": 0.47}, "lowest_empty": {"eV": 0.45, "share_near_the_defect": 0.48}, "cell_moment_muB": 1.0}}, "top_over_its_two_ends_eV": {"r²SCAN": [1.5, 0.86]}, "top_over_the_lowest_form_eV": {"r²SCAN": 1.5}}, {"hop": 2, "between_forms": ["D", "G"], "atoms_that_move_A": [["As", 1.89], ["Si", 1.69]], "As_at_the_top": {"height_A": 1.23, "neighbours_A": {"Si": [2.51, 2.56]}, "next_atom_beyond_those_A": 2.89, "Voronoi_volume_A3": 24.8, "Bader_charge_e": -0.4, "moment_muB": 0.05}, "levels": {"r²SCAN": {"highest_filled": {"eV": -0.05, "share_near_the_defect": 0.46}, "lowest_empty": {"eV": 0.34, "share_near_the_defect": 0.51}, "cell_moment_muB": 1.0}}, "top_over_its_two_ends_eV": {"r²SCAN": [1.45, 0.7]}, "top_over_the_lowest_form_eV": {"r²SCAN": 1.86}}, {"hop": 3, "between_forms": ["one that isn't listed", "one that isn't listed"], "atoms_that_move_A": [["Si", 1.61]], "Si_at_the_top": {"height_A": 0.87, "neighbours_A": {"Si": [2.56, 2.57, 2.62, 2.72, 2.82, 2.9]}, "next_atom_beyond_those_A": 3.67, "Voronoi_volume_A3": 20.4, "moment_muB": 0.05}, "levels": {"r²SCAN": {"highest_filled": {"eV": -0.01, "share_near_the_defect": 0.48}, "lowest_empty": {"eV": 0.33, "share_near_the_defect": 0.53}, "cell_moment_muB": 1.0}}, "top_over_the_lowest_form_eV": {"r²SCAN": 1.87}}, {"hop": 4, "between_forms": ["one that isn't listed", "one that isn't listed"], "atoms_that_move_A": [["Si", 1.8], ["Si", 1.77]], "Si_at_the_top": {"height_A": 0.92, "neighbours_A": {"Si": [2.41, 2.56, 2.58], "As": [2.43]}, "next_atom_beyond_those_A": 3.58, "Voronoi_volume_A3": 22.7, "moment_muB": -0.0}, "levels": {"r²SCAN": {"highest_filled": {"eV": -0.05, "share_near_the_defect": 0.46}, "lowest_empty": {"eV": 0.35, "share_near_the_defect": 0.51}, "cell_moment_muB": 1.0}}, "top_over_the_lowest_form_eV": {"r²SCAN": 1.88}}, {"hop": 5, "between_forms": ["C", "I"], "atoms_that_move_A": [["Si", 2.09], ["Si", 2.07]], "Si_at_the_top": {"height_A": 2.4, "neighbours_A": {"Si": [2.49, 2.6, 2.62, 2.73, 2.79, 2.8]}, "next_atom_beyond_those_A": 3.5, "Voronoi_volume_A3": 19.2, "moment_muB": 0.04}, "levels": {"r²SCAN": {"highest_filled": {"eV": -0.02, "share_near_the_defect": 0.47}, "lowest_empty": {"eV": 0.3, "share_near_the_defect": 0.51}, "cell_moment_muB": 1.0}, "HSE06": {"highest_filled": {"eV": 0.05, "share_near_the_defect": 0.48}, "lowest_empty": {"eV": 0.57, "share_near_the_defect": 0.53}, "cell_moment_muB": 1.0}}, "top_over_its_two_ends_eV": {"r²SCAN": [1.8, 0.25]}, "top_over_the_lowest_form_eV": {"r²SCAN": 1.91}}, {"hop": 6, "between_forms": ["E", "H"], "atoms_that_move_A": [["Si", 1.96], ["Si", 1.81]], "Si_at_the_top": {"height_A": 0.87, "neighbours_A": {"Si": [2.56, 2.57, 2.64, 2.72, 2.81, 2.9]}, "next_atom_beyond_those_A": 3.68, "Voronoi_volume_A3": 20.5, "Bader_charge_e": 0.14, "moment_muB": -0.05}, "levels": {"r²SCAN": {"highest_filled": {"eV": -0.06, "share_near_the_defect": 0.46}, "lowest_empty": {"eV": 0.34, "share_near_the_defect": 0.51}, "cell_moment_muB": -1.0}, "HSE06": {"highest_filled": {"eV": 0.02, "share_near_the_defect": 0.55}, "lowest_empty": {"eV": 0.63, "share_near_the_defect": 0.53}, "cell_moment_muB": 1.0}}, "top_over_its_two_ends_eV": {"r²SCAN": [1.54, 0.38]}, "top_over_the_lowest_form_eV": {"r²SCAN": 1.97}}], "lowest_route_along_[001]": {"hops_in_a_repeat": 14, "repeat_A": {"[001]": 5.44, "[1-20]": 0.0}, "highest_hop": 5, "migration_barrier_eV": {"r²SCAN": 1.91, "HSE06": 1.95, "DD-PBE0": 1.77, "PBEsol": 1.37}}, "lowest_route_along_[1-20]": {"hops_in_a_repeat": 21, "repeat_A": {"[001]": 2.72, "[1-20]": 6.09}, "highest_hop": 6, "migration_barrier_eV": {"r²SCAN": 1.97, "HSE06": 2.04, "DD-PBE0": 1.85, "PBEsol": 1.49}}}], "result": {"in the perfect crystal": {"migration_barrier_eV": {"r²SCAN": 1.14, "HSE06": 1.17, "DD-PBE0": 1.11, "PBEsol": 0.97}}, "along [001]": {"migration_barrier_eV": {"r²SCAN": 1.91, "HSE06": 1.95, "DD-PBE0": 1.77, "PBEsol": 1.37}}, "along [1-20]": {"migration_barrier_eV": {"r²SCAN": 1.97, "HSE06": 2.04, "DD-PBE0": 1.85, "PBEsol": 1.49}}, "segregation_energy_eV_negative_if_bound": {"r²SCAN": -1.19, "HSE06": -1.27, "DD-PBE0": -1.16, "PBEsol": -0.98}, "easiest_top_over_the_lowest_state_in_the_perfect_crystal_eV": {"r²SCAN": 0.72, "HSE06": 0.68, "DD-PBE0": 0.61, "PBEsol": 0.39}, "easiest_direction_less_the_perfect_crystal_eV": {"r²SCAN": 0.77, "HSE06": 0.78, "DD-PBE0": 0.66, "PBEsol": 0.4}, "agreement": "The methods agree on the sign. In r²SCAN, HSE06, DD-PBE0 and PBEsol the migration barrier is higher along the boundary. They span 0.38 eV, or 49% of the largest.", "with_the_segregation_energy_counted": {"about": "That difference plus the segregation energy is the change in the activation energy of the flux that this defect carries, while it's dilute and in equilibrium with the perfect crystal. A strongly bound one soon fills its sites, and then gains less. Another defect may carry more.", "easiest_direction_less_the_perfect_crystal_eV": {"r²SCAN": -0.42, "HSE06": -0.49, "DD-PBE0": -0.49, "PBEsol": -0.58}, "agreement": "The methods agree on the sign. In r²SCAN, HSE06, DD-PBE0 and PBEsol that flux has a lower activation energy along the boundary. They span 0.16 eV, or 28% of the largest."}, "log10_rates": {"about": "The common logarithm of (kT/h) exp(−E/kT), per second, with that migration barrier as E. The prefactor is assumed, and entropies and correlation are left out, so it may be off by a few powers of ten. It's for a defect that is already there.", "at_400_C": {"easiest direction": {"r²SCAN": -1.2, "HSE06": -1.5, "DD-PBE0": -0.1, "PBEsol": 2.9, "spread": 4.4}, "perfect crystal": {"r²SCAN": 4.6, "HSE06": 4.4, "DD-PBE0": 4.8, "PBEsol": 5.9, "spread": 1.5}}, "at_1000_C": {"easiest direction": {"r²SCAN": 5.9, "HSE06": 5.7, "DD-PBE0": 6.4, "PBEsol": 8.0, "spread": 2.3}, "perfect crystal": {"r²SCAN": 8.9, "HSE06": 8.8, "DD-PBE0": 9.0, "PBEsol": 9.6, "spread": 0.8}}}}, "structures": {"of": "As in place of Si, with one Si vacancy, at the boundary, relaxed in r²SCAN", "cell_A": [[8.1664, 6.0868, 0.0], [-8.1664, 6.0868, 0.0], [0.0, 0.0, 29.2771]], "boundary_at_z_A": 14.64, "symbols": "Si Si Si Si Si Si Si Si Si Si Si Si Si Si Si Si Si Si Si Si Si Si Si Si Si Si Si Si Si Si Si Si Si Si Si Si Si Si Si Si Si Si Si Si Si Si Si Si Si Si Si Si Si Si Si Si Si Si Si Si Si Si Si Si Si Si Si Si Si Si Si Si Si Si Si Si Si Si Si Si Si Si Si Si Si Si Si Si Si Si Si Si Si Si Si Si Si Si Si Si Si Si Si Si Si Si Si Si Si Si Si Si Si Si Si Si Si Si Si Si Si Si Si Si Si Si Si Si Si Si Si Si Si Si Si Si Si Si Si Si Si Si As", "lowest_form_A": [[2.72, 2.88, 0.0], [-0.91, 4.26, 0.76], [0.48, 0.05, 1.11], [1.75, 1.85, 1.86], [3.69, 1.85, 27.41], [4.97, 0.05, 28.17], [0.91, 4.26, 28.52], [0.0, 8.96, 0.0], [-3.63, 10.34, 0.76], [-2.25, 6.14, 1.11], [-0.97, 7.94, 1.86], [0.97, 7.94, 27.41], [2.25, 6.14, 28.17], [-1.81, 10.34, 28.52], [5.44, 8.96, 0.0], [1.81, 10.34, 0.76], [3.2, 6.14, 1.11], [4.47, 7.94, 1.86], [6.42, 7.94, 27.41], [7.69, 6.14, 28.17], [3.63, 10.34, 28.52], [0.38, 3.62, 2.59], [1.78, 5.5, 2.96], [3.14, 1.22, 3.66], [-0.98, 3.04, 4.39], [3.11, 4.91, 4.85], [1.77, 0.62, 5.5], [0.42, 2.44, 6.18], [1.77, 4.3, 6.7], [3.11, 0.02, 7.35], [4.49, 1.82, 7.99], [3.15, 3.7, 8.51], [-0.92, 5.5, 9.23], [0.38, 1.23, 9.85], [1.77, 3.09, 10.3], [0.48, 4.91, 11.07], [4.53, 0.61, 11.72], [3.16, 2.53, 12.07], [-0.9, 4.24, 12.87], [-2.22, 6.04, 13.57], [1.89, 1.85, 13.87], [3.67, 1.88, 15.41], [2.19, 6.05, 15.74], [1.01, 4.23, 16.49], [2.37, 2.48, 17.23], [0.96, 0.62, 17.59], [-0.45, 4.85, 18.22], [3.73, 3.08, 19.01], [-0.41, 1.21, 19.41], [0.93, 5.46, 20.06], [2.31, 3.68, 20.77], [0.95, 1.81, 21.27], [2.32, 0.0, 21.93], [-1.77, 4.24, 22.48], [-0.41, 2.42, 23.1], [3.66, 0.6, 23.78], [2.34, 4.89, 24.43], [0.98, 3.03, 24.89], [2.3, 1.21, 25.62], [-1.79, 5.48, 26.28], [-0.38, 3.62, 26.69], [-2.34, 9.71, 2.59], [-0.94, 11.58, 2.96], [0.42, 7.3, 3.66], [-3.7, 9.12, 4.38], [0.39, 10.99, 4.85], [-0.94, 6.7, 5.51], [-2.31, 8.52, 6.17], [-0.96, 10.39, 6.69], [0.41, 6.1, 7.36], [1.78, 7.92, 8.01], [0.42, 9.78, 8.51], [-3.66, 11.6, 9.2], [-2.33, 7.3, 9.83], [-0.99, 9.17, 10.29], [-2.28, 11.01, 11.02], [1.83, 6.74, 11.75], [0.37, 8.57, 12.06], [-3.68, 10.4, 12.82], [-4.9, 12.23, 13.62], [-0.92, 7.96, 13.89], [-2.7, 9.36, 14.65], [0.87, 7.95, 15.42], [-1.73, 10.42, 16.49], [-0.42, 8.6, 17.23], [-1.79, 6.7, 17.58], [-3.16, 11.0, 18.26], [0.96, 9.16, 19.0], [-3.11, 7.28, 19.47], [-1.78, 11.59, 20.09], [-0.43, 9.77, 20.78], [-1.76, 7.89, 21.3], [-0.4, 6.07, 21.92], [-4.48, 10.37, 22.59], [-3.14, 8.5, 23.11], [0.95, 6.68, 23.77], [-0.39, 10.98, 24.43], [-1.74, 9.12, 24.9], [-0.42, 7.29, 25.61], [-4.5, 11.58, 26.32], [-3.1, 9.71, 26.69], [3.1, 9.71, 2.59], [4.51, 11.58, 2.98], [5.87, 7.31, 3.66], [1.75, 9.13, 4.39], [5.83, 10.98, 4.89], [4.5, 6.71, 5.5], [3.14, 8.52, 6.18], [4.49, 10.38, 6.76], [5.84, 6.11, 7.34], [7.21, 7.92, 8.0], [5.87, 9.76, 8.61], [1.76, 11.6, 9.2], [3.13, 7.32, 9.86], [4.49, 9.15, 10.45], [3.15, 11.0, 11.03], [7.21, 6.74, 11.74], [5.83, 8.57, 12.32], [1.69, 10.37, 12.76], [0.48, 12.19, 13.55], [4.53, 8.06, 14.27], [2.6, 9.39, 14.65], [7.75, 6.12, 15.76], [4.95, 12.13, 15.76], [3.61, 10.37, 16.49], [4.94, 8.44, 16.75], [3.6, 6.69, 17.55], [2.28, 10.99, 18.3], [6.36, 9.05, 18.67], [2.3, 7.28, 19.44], [3.68, 11.57, 20.1], [5.03, 9.7, 20.6], [3.67, 7.89, 21.27], [5.05, 6.1, 21.94], [0.95, 10.38, 22.59], [2.31, 8.51, 23.1], [6.39, 6.7, 23.78], [5.06, 10.96, 24.36], [3.7, 9.11, 24.89], [5.02, 7.3, 25.62], [0.94, 11.58, 26.32], [2.35, 9.71, 26.69], [-0.01, 3.05, 14.73]], "top_of_the_easiest_route_A": [[2.72, 2.88, 0.0], [-0.91, 4.26, 0.76], [0.48, 0.05, 1.11], [1.75, 1.85, 1.86], [3.69, 1.85, 27.41], [4.97, 0.05, 28.17], [0.91, 4.26, 28.52], [0.0, 8.96, 0.0], [-3.63, 10.34, 0.76], [-2.25, 6.14, 1.11], [-0.97, 7.94, 1.86], [0.97, 7.94, 27.41], [2.25, 6.14, 28.17], [-1.81, 10.34, 28.52], [5.44, 8.96, 0.0], [1.81, 10.34, 0.76], [3.2, 6.14, 1.11], [4.47, 7.94, 1.86], [6.42, 7.94, 27.41], [7.69, 6.14, 28.17], [3.63, 10.34, 28.52], [0.38, 3.62, 2.58], [1.78, 5.48, 2.96], [3.14, 1.2, 3.65], [-0.98, 3.02, 4.38], [3.11, 4.88, 4.84], [1.77, 0.58, 5.49], [0.41, 2.4, 6.16], [1.76, 4.26, 6.69], [3.11, -0.03, 7.34], [4.48, 1.78, 7.98], [3.14, 3.64, 8.51], [-0.94, 5.44, 9.19], [0.39, 1.16, 9.82], [1.73, 3.03, 10.3], [0.42, 4.85, 11.05], [4.53, 0.52, 11.69], [3.18, 2.42, 12.02], [-0.93, 4.19, 12.88], [-2.27, 6.0, 13.58], [0.13, 3.25, 14.8], [3.55, 2.02, 15.58], [2.27, 5.73, 15.82], [1.8, 3.26, 17.04], [0.94, 0.83, 17.53], [-0.19, 4.7, 18.23], [3.53, 3.16, 18.82], [-0.39, 1.22, 19.47], [0.95, 5.52, 20.12], [2.34, 3.71, 20.77], [0.97, 1.85, 21.3], [2.32, 0.04, 21.94], [-1.77, 4.32, 22.59], [-0.41, 2.45, 23.11], [3.67, 0.62, 23.79], [2.32, 4.92, 24.42], [0.98, 3.05, 24.9], [2.3, 1.22, 25.62], [-1.78, 5.5, 26.32], [-0.38, 3.62, 26.69], [-2.35, 9.7, 2.58], [-0.94, 11.57, 2.96], [0.42, 7.29, 3.66], [-3.7, 9.1, 4.37], [0.38, 10.96, 4.84], [-0.95, 6.67, 5.49], [-2.31, 8.48, 6.16], [-0.96, 10.34, 6.69], [0.4, 6.06, 7.34], [1.78, 7.86, 7.99], [0.42, 9.72, 8.5], [-3.67, 11.54, 9.17], [-2.33, 7.24, 9.81], [-0.96, 9.1, 10.3], [-2.28, 10.92, 10.99], [1.81, 6.64, 11.73], [0.38, 8.5, 12.1], [-3.66, 10.28, 12.79], [-4.94, 12.05, 13.58], [-0.9, 7.85, 13.92], [-2.7, 9.26, 14.65], [0.92, 7.69, 15.46], [-0.47, 12.15, 15.79], [-1.72, 10.3, 16.51], [-0.36, 8.5, 17.22], [-1.69, 6.56, 17.58], [-3.13, 10.98, 18.29], [0.98, 9.21, 18.98], [-3.18, 7.32, 19.34], [-1.75, 11.58, 20.11], [-0.41, 9.77, 20.78], [-1.82, 7.93, 21.23], [-0.43, 6.14, 21.92], [-4.47, 10.4, 22.6], [-3.14, 8.52, 23.11], [0.93, 6.72, 23.77], [-0.39, 11.0, 24.43], [-1.74, 9.13, 24.9], [-0.43, 7.31, 25.62], [-4.51, 11.59, 26.31], [-3.11, 9.71, 26.69], [3.1, 9.7, 2.59], [4.5, 11.57, 2.96], [5.87, 7.29, 3.65], [1.74, 9.1, 4.38], [5.83, 10.97, 4.85], [4.49, 6.67, 5.48], [3.14, 8.48, 6.16], [4.49, 10.35, 6.69], [5.84, 6.06, 7.33], [7.21, 7.86, 7.98], [5.86, 9.73, 8.51], [1.78, 11.53, 9.19], [3.12, 7.25, 9.84], [4.49, 9.1, 10.31], [3.14, 10.91, 11.03], [7.23, 6.65, 11.7], [5.85, 8.53, 12.11], [1.76, 10.24, 12.84], [0.45, 12.05, 13.55], [4.55, 7.86, 13.92], [2.71, 9.17, 14.7], [6.39, 7.96, 15.43], [4.89, 12.2, 15.79], [3.66, 10.34, 16.51], [5.07, 8.6, 17.24], [3.68, 6.68, 17.58], [2.26, 11.1, 18.25], [6.44, 9.18, 19.03], [2.34, 7.32, 19.45], [3.66, 11.62, 20.09], [5.02, 9.81, 20.78], [3.69, 7.92, 21.3], [5.06, 6.12, 21.94], [0.96, 10.39, 22.59], [2.31, 8.52, 23.11], [6.4, 6.72, 23.79], [5.05, 11.0, 24.44], [3.7, 9.13, 24.9], [5.02, 7.31, 25.62], [0.94, 11.59, 26.32], [2.34, 9.71, 26.69], [1.84, 1.79, 13.86]]}, "run_times": ["search for forms and paths on the learned potential PET-MAD, 2 runs (143 atoms): 87 to 1,638 s each on 16 vCPUs (AMD EPYC 9755, Intel Xeon).", "r²SCAN relaxations of forms, paths and saddles in the DFT code, 77 runs (143 atoms): 254 to 8,375 s each on 8 vCPUs (AMD EPYC, Intel Xeon).", "search for forms and paths on the learned potential PET-MAD, 28 runs (143 to 215 atoms): 2 to 767 s each on 8 vCPUs (AMD EPYC, AMD EPYC 9755, Intel Xeon).", "r²SCAN relaxations of forms, paths and saddles in the DFT code, 21 runs (143 atoms): 17 to 184 s each on one H100.", "force constants on the learned potential PET-MAD, from which DFT's optimiser starts, 11 runs (143 atoms): 36 to 57 s each on 8 vCPUs (AMD EPYC 9755).", "r²SCAN single point, with a search for lower electronic states, in the DFT code, 16 runs (143 to 144 atoms): 163 to 2,400 s each on 8 vCPUs (AMD EPYC, AMD EPYC 9755, Intel Xeon).", "HSE06 stresses of the perfect crystal, for its lattice, in the DFT code (2 atoms): 7 s on 16 vCPUs (AMD EPYC).", "HSE06 single point, with a search for lower electronic states, in the DFT code, 5 runs (143 to 216 atoms): 24 to 34 s each on one H100.", "r²SCAN electronic permittivity of the perfect crystal (2 atoms): 3 s on 16 vCPUs (AMD EPYC).", "DD-PBE0 stresses of the perfect crystal, for its lattice, in the DFT code (2 atoms): 12 s on 16 vCPUs (AMD EPYC).", "DD-PBE0 single point, with a search for lower electronic states, in the DFT code, 4 runs (143 atoms): 25 to 43 s each on one H100.", "PBEsol stresses of the perfect crystal, for its lattice, in the DFT code (2 atoms): 3 s on 16 vCPUs (AMD EPYC).", "PBEsol single point, with a search for lower electronic states, in the DFT code, 8 runs (143 to 216 atoms): 118 to 634 s each on 8 vCPUs (AMD EPYC, Intel Xeon).", "HSE06 single point, with a search for lower electronic states, in the DFT code, 4 runs (144 to 215 atoms): 17 to 51 s each on one H200.", "DD-PBE0 single point, with a search for lower electronic states, in the DFT code, 5 runs (144 to 216 atoms): 21 to 39 s each on one H200.", "r²SCAN band edges of the perfect crystal (2 atoms): 3 s on 16 vCPUs (AMD EPYC).", "HSE06 band edges of the perfect crystal (2 atoms): 5 s on 16 vCPUs (AMD EPYC).", "DD-PBE0 band edges of the perfect crystal (2 atoms): 5 s on 16 vCPUs (AMD EPYC).", "PBEsol band edges of the perfect crystal (2 atoms): 3 s on 16 vCPUs (AMD EPYC).", "r²SCAN relaxations of forms, paths and saddles in the DFT code, 9 runs (215 atoms): 433 to 5,968 s each on 16 vCPUs (AMD EPYC, Intel Xeon).", "r²SCAN single point, with a search for lower electronic states, in the DFT code, 6 runs (215 atoms): 22 to 43 s each on one H200.", "PBEsol single point, with a search for lower electronic states, in the DFT code, in which at least one calculation stopped for want of memory (215 atoms): 534 s on 8 vCPUs (AMD EPYC).", "PBEsol single point, with a search for lower electronic states, in the DFT code (215 atoms): 275 s on 16 vCPUs (AMD EPYC).", "r²SCAN single point, with a search for lower electronic states, in the DFT code (216 atoms): 206 s on 16 vCPUs (AMD EPYC)."]}